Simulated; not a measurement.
{"formula": "Cr3MnPt12", "space_group": "P4/mmm", "property": "magnetic ground state among collinear orders", "method": {"name": "r²SCAN", "program": "dft", "known_error": "On metals of V to Ni other than oxides and halides in our tests, it told rightly whether a magnet has a net moment or is an antiferromagnet in 82 of 96, made strong magnets' net moments 14% too large on average, and gave moments to 13 of 22 that have no magnetic order. Its competing phases and elements may have used any of our builds. Put on one zero, their energies agreed within 0.13 meV per atom in nine of ten, but about one magnetic run in fifty ended in another state."}, "notes": ["The moments are spins alone, and a site's is that within a sphere whose radius is about 0.4 of its atom's shortest bond.", "A label such as Cr1 counts that element's sites, in the structure's order.", "The values with spin–orbit coupling rest on a further run, with no atom moved and the spins started along c. All the others leave it out.", "Plain r²SCAN's moments in the antiferromagnetic metals that we tested were about right where the measured ones are large, but 1 to 2 μB too high where those are about 2 μB or less. Plain r²SCAN also gives moments, small or large, to many metals that have no magnetic order."], "caution": "Some of these results are doubtful; see the notes after them.", "structure": {"cell": {"a": 3.906, "c": 15.587}, "sites": [["Cr", "1a", 0, 0, 0], ["Cr", "2g", 0, 0, 0.2494], ["Mn", "1b", 0, 0, 0.5], ["Pt", "1c", 0.5, 0.5, 0], ["Pt", "1d", 0.5, 0.5, 0.5], ["Pt", "2h", 0.5, 0.5, 0.2495], ["Pt", "4i", 0, 0.5, 0.1249], ["Pt", "4i", 0, 0.5, 0.374]], "relaxed_in": "r²SCAN", "starting_structure": "a guess, made by putting other elements into another crystal's structure, and relaxing or resizing it with learned potentials"}, "values": {"magnetic_order": "antiferromagnetic", "kind_of_order_is_decided_in_this_method": true, "net_moment_μB_per_formula_unit": 0.0, "site_moments_μB": {"Cr1": [3.16, -3.16], "Cr2": [3.12, -3.12], "Mn": [4.11, -4.11], "Pt2": [0.2, -0.2, 0.0], "Pt3": [0.06, -0.06, 0.0], "Pt4": [0.05, -0.05, 0.0], "Pt5": [0.12, -0.12, 0.0]}, "with_spin_orbit": {"sizes_of_spin_moments_μB": {"Cr": 3.13, "Mn": 4.1, "Pt": {"from": 0.0, "to": 0.18}}}, "without_it_on_the_same_k_points": {"sizes_of_spin_moments_μB": {"Cr": 3.14, "Mn": 4.11, "Pt": {"from": 0.0, "to": 0.21}}}, "list_of_orders": [{"order": "the ground state's order (spins opposed in none of the Cr1–Cr2 pairs at 3.88 Å, 1/4 of the Cr1–Cr1 pairs at 3.90 Å and none of the Cr2–Mn pairs at 3.91 Å)", "energy_meV_per_magnetic_atom": -10.5}, {"order": "parallel spins", "energy_meV_per_magnetic_atom": 0}, {"order": "spins opposed in half of the Cr1–Cr2 pairs at 3.88 Å, none of the Cr1–Cr1 pairs at 3.90 Å and half of the Cr2–Mn pairs at 3.91 Å", "energy_meV_per_magnetic_atom": 2.2}, {"order": "Cr opposed to Mn (spins opposed in none of the Cr1–Cr2 pairs at 3.88 Å, none of the Cr1–Cr1 pairs at 3.90 Å and all of the Cr2–Mn pairs at 3.91 Å)", "energy_meV_per_magnetic_atom": 11.3}, {"order": "spins opposed in all of the Cr1–Cr2 pairs at 3.88 Å, all of the Cr1–Cr1 pairs at 3.90 Å and none of the Cr2–Mn pairs at 3.91 Å", "energy_meV_per_magnetic_atom": 16.3}]}, "ground_state": {"method": "r²SCAN", "program": "dft", "energy_above_hull_meV_per_atom": 0}, "notes_on_the_results": {"notes": ["By their coarse meshes of k-points, the list's energies can be several meV off.", "Spins are parallel out to 3.89 Å, and opposed in 1/4 of the Cr1–Cr1 pairs at 3.91 Å and in 1/4 of the Cr2–Cr2 pairs at 3.91 Å. The spins form (100) layers 3.9 Å apart, two up and two down.", "This is the lowest state found from 14 collinear starts. The list's distances and energies, per Cr or Mn atom, are from rougher runs with fewer k-points, on the structure relaxed from parallel spins. With the two compared states relaxed and with the full k-points, this state lies 11.9 meV per Cr or Mn atom below parallel spins. The list leaves out further states, from +52 up.", "By our own fit to the orders' energies, the couplings compete. So a non-collinear order, which this search leaves out, may be lower.", "In its magnetic order, a distortion strains the crystal by up to 0.3% and shifts atoms by up to 0.04 Å, which is averaged out in the structure that is given."]}}